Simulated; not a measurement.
{"material": "amorphous Ge₂₆Si₇Se₆₇", "family": "chalcogenide glasses", "design": {"Ge": 26, "As": 0, "Sb": 0, "Si": 7, "Ga": 0, "chalcogens": {"Se": 100}}, "nominal_atomic_percent": {"Ge": 26, "Si": 7, "Se": 67.0}, "method": "One small cell of this glass, which a learned potential quenched from the melt. r²SCAN-D3 in the DFT code relaxed the atoms without spin, in a cell whose volume the potential had set, and HSE06 was run on the result. A gap lies between a cell's highest filled and lowest empty levels at Γ. The gap without tail states leaves about four orbitals per hundred atoms out of each band. The formation energy is from the elements' crystals, with no correction. The quench is many orders of magnitude faster than any real melt's, and the glass has no hydrogen or pores, so a deposited film may be denser or lighter. This composition may crystallise or unmix when it is really melted. In tests r²SCAN-D3 lowered the potential's resting cells by 20 to 75 meV/atom, so the potential's structures are approximate.", "check_against_measurements": "None of these values has been checked against measurements.", "atoms_in_the_cell": {"Ge": 21, "Se": 54, "Si": 6}, "shows_crystalline_order": false, "formation_energy_ev_per_atom": -0.227, "r2scan_gap_ev": 1.139, "r2scan_gap_without_tail_states_ev": 1.916, "hse06_gap_ev": 1.682, "hse06_gap_without_tail_states_ev": 2.507, "relaxation": {"converged": true, "steps": 19, "energy_change_ev": -1.46, "largest_force_left_ev_per_angstrom": 0.05}, "structure_from_the_learned_potential": {"cubic_cell_side_angstrom": 13.829, "positions_angstrom": {"Ge": [[11.172, 9.167, 7.618], [5.884, 0.4, 3.19], [3.524, 8.175, 7.917], [8.451, 1.167, 11.033], [13.289, 4.572, 2.515], [3.073, 7.266, 11.57], [8.493, 1.163, 4.59], [8.274, 8.886, 11.613], [11.84, 1.065, 9.933], [2.132, 0.682, 2.33], [10.921, 12.895, 2.618], [3.294, 3.776, 11.259], [0.833, 2.713, 5.054], [2.667, 12.845, 9.905], [11.689, 6.237, 0.307], [6.246, 5.528, 7.214], [3.503, 9.936, 5.369], [5.59, 13.757, 10.643], [10.391, 5.913, 3.743], [10.362, 11.355, 10.034], [10.627, 0.067, 13.479]], "Se": [[12.608, 3.629, 5.862], [9.547, 5.132, 1.454], [12.549, 6.86, 2.675], [2.854, 9.087, 10.03], [7.705, 1.735, 2.432], [12.994, 4.162, 0.241], [7.662, 12.75, 11.31], [5.219, 9.518, 6.925], [7.734, 7.133, 6.251], [3.94, 5.835, 7.798], [1.501, 1.839, 0.297], [10.589, 0.085, 4.755], [11.533, 3.416, 3.733], [12.237, 8.332, 5.674], [12.08, 10.873, 3.202], [1.601, 4.289, 3.437], [9.517, 2.09, 12.929], [6.708, 13.639, 5.349], [3.182, 8.279, 13.725], [9.231, 12.489, 0.979], [10.289, 9.949, 12.079], [6.508, 9.816, 12.955], [9.693, 1.482, 9.023], [7.432, 9.097, 9.386], [13.26, 0.359, 8.129], [12.605, 3.085, 10.949], [3.384, 3.133, 13.697], [12.336, 0.424, 1.233], [1.95, 1.537, 10.441], [3.811, 9.287, 3.123], [0.401, 0.649, 3.995], [6.305, 2.191, 10.765], [8.665, 6.595, 12.189], [2.075, 12.254, 1.523], [1.765, 8.752, 6.405], [2.398, 2.472, 6.838], [9.54, 8.869, 1.183], [13.39, 3.907, 8.855], [6.252, 3.622, 5.793], [8.572, 3.174, 5.902], [3.978, 1.801, 3.334], [5.308, 6.457, 11.567], [11.853, 13.035, 11.507], [10.567, 7.218, 8.868], [12.492, 10.451, 9.029], [5.635, 12.271, 1.875], [3.909, 12.957, 12.056], [3.294, 12.253, 5.059], [1.501, 5.556, 11.364], [4.706, 13.293, 8.528], [7.498, 5.2, 9.192], [9.04, 8.536, 3.536], [9.641, 10.582, 6.461], [6.299, 6.887, 1.396]], "Si": [[5.386, 7.872, 13.367], [10.73, 9.711, 4.649], [3.717, 11.551, 2.92], [8.429, 6.951, 0.592], [8.334, 7.198, 8.454], [0.896, 2.072, 8.493]]}}, "structure_relaxed_by_dft": {"cubic_cell_side_angstrom": 13.829, "positions_angstrom": {"Ge": [[11.583, 9.332, 7.515], [5.599, 0.076, 3.269], [3.879, 8.076, 8.071], [8.244, 0.9, 10.486], [13.518, 4.801, 2.473], [3.367, 7.101, 11.524], [8.181, 1.179, 4.412], [8.422, 8.777, 11.613], [11.625, 0.981, 9.635], [1.894, 0.713, 2.315], [10.751, 13.026, 2.35], [3.389, 3.67, 11.376], [0.702, 2.793, 5.184], [2.284, 13.0, 10.855], [11.785, 6.552, 0.335], [6.616, 5.453, 7.356], [3.151, 9.739, 5.575], [5.345, 13.644, 10.75], [10.658, 6.071, 3.851], [10.481, 11.292, 10.031], [10.525, 0.181, 13.208]], "Se": [[12.432, 3.692, 5.92], [9.731, 5.285, 1.59], [12.774, 7.074, 2.653], [3.611, 9.049, 10.192], [7.285, 1.414, 2.249], [13.291, 4.583, 0.184], [7.508, 12.591, 11.122], [5.224, 9.413, 6.656], [7.886, 7.154, 6.29], [4.383, 5.736, 8.101], [1.36, 2.015, 0.408], [10.21, 13.816, 4.518], [11.7, 3.606, 3.608], [12.661, 8.744, 5.478], [12.185, 11.283, 3.152], [1.668, 4.412, 3.714], [9.416, 2.045, 12.272], [6.472, 13.771, 5.48], [3.322, 8.123, 13.71], [9.24, 12.433, 0.59], [10.536, 9.715, 11.951], [6.566, 9.686, 12.802], [9.579, 0.739, 8.517], [7.735, 8.865, 9.34], [13.337, 0.401, 8.131], [11.822, 3.204, 10.476], [3.271, 3.339, 0.04], [12.005, 0.815, 1.105], [1.651, 1.809, 10.737], [2.965, 9.144, 3.279], [0.2, 0.78, 4.026], [6.218, 2.023, 10.182], [8.778, 6.542, 12.39], [1.714, 12.273, 1.623], [1.804, 8.342, 6.911], [2.28, 2.524, 6.964], [9.708, 9.022, 1.198], [13.29, 4.046, 8.785], [6.286, 3.656, 5.883], [8.598, 3.249, 5.503], [3.79, 1.576, 3.399], [5.521, 6.103, 11.809], [11.895, 13.111, 11.391], [11.077, 7.19, 8.506], [12.725, 10.605, 9.07], [5.323, 11.775, 2.333], [3.996, 13.409, 12.606], [2.825, 12.081, 5.274], [1.727, 5.595, 10.934], [3.991, 12.86, 9.038], [8.198, 5.049, 9.1], [9.169, 8.925, 3.536], [9.807, 10.561, 6.462], [6.447, 6.982, 1.572]], "Si": [[5.539, 7.721, 13.429], [10.948, 9.972, 4.568], [3.19, 11.402, 3.117], [8.57, 7.068, 0.769], [8.842, 7.118, 8.368], [0.815, 2.201, 8.682]]}}, "run_times": ["a learned potential's quench at 0.5 K/ps in LAMMPS, 4 melts to a run, 4 runs (400 atoms): 5,730 to 5,756 s each on 4 vCPUs (AMD EPYC).", "a learned potential's quench of 6 small cells in LAMMPS (81 atoms): 237 s on 4 vCPUs (Intel Xeon).", "r²SCAN-D3 relaxation, 6 runs (80 to 81 atoms): 68 to 329 s each on 16 vCPUs (AMD EPYC, Intel Xeon).", "r²SCAN-D3 single point, 6 runs (80 to 81 atoms): 10 to 36 s each on 16 vCPUs (AMD EPYC, Intel Xeon).", "HSE06 single point, 6 runs (80 to 81 atoms): 28 to 50 s each on 16 vCPUs (AMD EPYC)."]}